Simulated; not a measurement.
{"material": "F-43m SiGe(110) on R-3m KPrTe₂(10-14)", "family": "junctions of semiconductors and insulators", "design": {"substrate": "KPrTe2", "film": "SiGe", "fit": 1}, "method": "One abrupt interface between two stoichiometric slabs in vacuum, at 0 K, with the film strained to the substrate. Indices are on the axes of each space group's standard setting. Each crystal was relaxed beforehand in r²SCAN+rVV10 in VASP. The learned potential PET-MAD ranked its faces and endings, and with D3 chose the arrangement, and but for magnetic metals and some other magnets set the film's thinning and inner displacements and each slab's far face, which DFT holds as they are. r²SCAN+rVV10 in our DFT code (PAW, 480 eV, dipole correction) relaxed up to 6 Å on each side of the interface, and the same atoms of each slab alone, for up to three pairs of endings. The values are those of the pair with the highest work of separation less the cost of its two cuts, which is the potential's less what the bare slabs gain in DFT. Band edges are those of the unstrained bulk crystals in HSE06, plus any spin–orbit shift from r²SCAN in VASP, lined up by the atoms' potentials in each slab's middle, and followed to the interface along any field there.", "check_against_measurements": {"summary": "The valence offsets were compared with published measurements on 103 pairs, whatever face was measured, and the conduction offsets on 40, many of them derived from measured gaps. They were 0.91 and 0.93 eV off (root mean square). Half of the valence offsets were within 0.38 eV, but 19 missed by over 1 eV, and the worst by 3.9 eV. Sorted afterwards, those with a face that is said to be made neutral by a partly filled plane, or with a warning of a field, did no better than predicting no change, and those with a gap of over 6 eV were about 1.2 eV off. The work and the dipole are unchecked. About a fifth of the library was added after this comparison: most of its magnets, ordered alloys and semimetals, every crystal of over 24 atoms, and those with Pr, Nd or a noble gas.", "properties": {"valence offset": {"bar": "missed, with a mean error in a change of 0.92 eV, against a bar of 0.35 and 1.76 for predicting no change", "least_change_taken_as_resolved": "0.95 eV"}, "conduction offset": {"bar": "missed, with a mean error in a change of 0.70 eV, against a bar of 0.35 and 1.42 for predicting no change", "least_change_taken_as_resolved": "0.95 eV"}}}, "known_limit": "Our DFT code often warns that a k-mesh, which is shifted off Γ, lacks the crystal's symmetry. For 107 bulk crystals with that warning, the HSE06 gaps were within 0.1 eV of VASP's. Its effect on the slabs is untested.", "warnings": ["The 4f electrons of Pr are held in the core, as for a trivalent atom, by pslibrary's PAW files with an added f projector that was set by agreement with VASP.", "In real KPrTe₂, 4f levels can lie inside this gap, which may then be narrower, and neither code has them.", "Nothing tests how far the two crystals would react in time, or whether this interface could be grown. Other faces, endings or oxygen contents can give very different values."], "caution": "Some of these results are doubtful; see the notes after them.", "substrate": {"formula": "KPrTe2", "space_group": "R-3m", "lattice_lengths_A": [4.626, 4.626, 24.361], "face": "(10-14)", "cells_in_the_ending": 1, "outer_planes_before_relaxing": "KPrTe₂, KPrTe₂ at 3.5 Å", "on_the_relaxed_bare_face": "each element's outermost atom lies at a depth of 0.0 Å for Te, 0.1 Å for K and 0.4 Å for Pr", "hse06_gap_eV": 1.6, "r2scan_rvv10_gap_without_spin_orbit_coupling_eV": 1.53, "spin_orbit_coupling_included": true, "bare_ionisation_energy_eV": 4.71, "bare_electron_affinity_eV": 3.11}, "film": {"formula": "SiGe", "space_group": "F-43m", "lattice_lengths_A": [5.53, 5.53, 5.53], "face": "(110)", "cells_in_the_ending": 1, "outer_planes_before_relaxing": "SiGe, SiGe at 2.0 Å", "on_the_relaxed_bare_face": "each element's outermost atom lies at a depth of 0.0 Å for Ge and 0.7 Å for Si", "note": "The lattice lengths are the unstrained crystal's, and the bare levels the strained film's.", "hse06_gap_eV": 1.01, "r2scan_rvv10_gap_without_spin_orbit_coupling_eV": 0.72, "spin_orbit_coupling_included": true, "bare_ionisation_energy_eV": 5.18, "bare_electron_affinity_eV": 4.17}, "fit": "6 cells of SiGe(110) on 3 of KPrTe₂(10-14), with [1-1-1] along [20-2-1], in 134.9 Å² and 240 atoms; the film is strained by +2.5% and +1.5% in the plane and −1.0% along its normal", "values": {"valence_offset_eV": 0.41, "conduction_offset_eV": -0.18, "work_of_separation_J_per_m2": 0.66, "shortest_distance_across_A": 2.64, "interface_dipole_eV": 0.88, "alignment": "straddling (type I), with the lower conduction edge in SiGe and the higher valence edge in SiGe"}, "standard_errors": {}, "definitions": {"valence_offset_eV": "The film's valence edge less the substrate's.", "conduction_offset_eV": "The film's conduction edge less the substrate's.", "work_of_separation_J_per_m2": "The energy to part the interface into two relaxed slabs, with the film still strained.", "shortest_distance_across_A": "The shortest distance between an atom of the substrate and one of the film.", "interface_dipole_eV": "How far joining raises the film's levels against the substrate's, from where a common vacuum level puts them."}, "search": ["the learned potential PET-MAD, with D3's dispersion, relaxed 32 placings, and has a work of separation of 0.69 J/m² for this one", "KPrTe₂ ends, before relaxing and in one cell of its face, in KPrTe₂, KPrTe₂ at 3.5 Å", "SiGe ends, before relaxing and in one cell of its face, in SiGe, SiGe at 2.0 Å", "the far face of SiGe, away from the interface, is capped with hydrogen, which the count of atoms includes", "the potential has no spin, and was given La in place of Pr"], "other_endings": [], "bonding": "shortest distance across 2.64 Å (Si–Te, the film's atom first); contacts within 1.17 times their covalent radii and 0.7 Å of both atoms' shortest: Si–Te 1.5 per nm² at 2.64 Å, Ge–Te 0.7 per nm² at 2.68 Å, Si–Pr 1.5 per nm² at 2.97–3.04 Å, Ge–Pr 2.2 per nm² at 3.10–3.53 Å, Ge–K 2.2 per nm² at 3.20–3.55 Å", "structure": {"cell_A": [[0.0, 9.72, 0.0], [-13.878, 0.0, 0.0], [0.0, 0.0, 60.48]], "symbols": "Te K Pr Te Te K Pr Te Te K Pr Te Te K Pr Te Te K Pr Te Te K Pr Te Te K Pr Te Te K Pr Te Te K Pr Te Te K Pr Te Te K Pr Te Te K Pr Te Te K Pr Te Te K Pr Te Te K Pr Te Te K Pr Te Te K Pr Te Te K Pr Te Te K Pr Te Te K Pr Te Te K Pr Te Ge Si Ge Si Ge Si Ge Si Ge Si Ge Si Ge Si Ge Si Ge Si Ge Si Ge Si Ge Si H H Ge Si Ge Si Ge Si Ge Si Ge Si Ge Si Ge Si Ge Si Ge Si Ge Si Ge Si Ge Si H H Ge Si Ge Si Ge Si Ge Si Ge Si Ge Si Ge Si Ge Si Ge Si Ge Si Ge Si Ge Si H H Ge Si Ge Si Ge Si Ge Si Ge Si Ge Si Ge Si Ge Si Ge Si Ge Si Ge Si Ge Si H H Ge Si Ge Si Ge Si Ge Si Ge Si Ge Si Ge Si Ge Si Ge Si Ge Si Ge Si Ge Si H H Ge Si Ge Si Ge Si Ge Si Ge Si Ge Si Ge Si Ge Si Ge Si Ge Si Ge Si Ge Si H H", "substrate_atoms": 84, "positions_from_the_learned_potential_A": [[-6.93, 8.75, 7.28], [-9.25, 6.1, 7.44], [-9.25, 1.12, 7.68], [-6.94, 3.39, 7.6], [-4.63, 1.26, 10.8], [-6.94, 8.35, 10.82], [-6.94, 3.52, 10.83], [-9.26, 5.74, 10.96], [-6.94, 3.55, 14.08], [-9.25, 0.91, 14.22], [-9.25, 5.77, 14.22], [-6.94, 8.0, 14.35], [-4.63, 5.75, 17.43], [-6.94, 3.11, 17.56], [-6.94, 7.97, 17.56], [-9.25, 0.48, 17.7], [-6.94, 7.95, 20.78], [-9.25, 5.32, 20.91], [-9.25, 0.46, 20.91], [-6.94, 2.68, 21.05], [-4.62, 0.47, 24.17], [-6.96, 7.6, 24.33], [-6.89, 2.73, 24.31], [-9.27, 4.96, 24.45], [-6.86, 2.7, 27.48], [-9.21, 0.05, 27.63], [-9.31, 4.66, 27.66], [-7.22, 7.02, 28.11], [-2.31, 8.75, 7.28], [-4.62, 6.1, 7.44], [-4.62, 1.12, 7.68], [-2.31, 3.39, 7.6], [-0.0, 1.26, 10.8], [-2.31, 8.35, 10.82], [-2.31, 3.52, 10.83], [-4.63, 5.74, 10.96], [-2.31, 3.55, 14.08], [-4.63, 0.91, 14.22], [-4.63, 5.77, 14.22], [-2.31, 8.0, 14.35], [-0.0, 5.75, 17.43], [-2.31, 3.11, 17.56], [-2.31, 7.97, 17.56], [-4.63, 0.48, 17.7], [-2.31, 7.95, 20.78], [-4.63, 5.32, 20.91], [-4.63, 0.46, 20.91], [-2.31, 2.68, 21.05], [-0.02, 0.48, 24.08], [-2.29, 7.59, 24.32], [-2.33, 2.79, 24.26], [-4.62, 5.06, 24.59], [-2.41, 2.46, 27.35], [-4.74, 9.68, 28.14], [-4.53, 4.89, 28.0], [-1.93, 7.13, 28.48], [-11.56, 8.75, 7.28], [-13.87, 6.1, 7.44], [-13.87, 1.12, 7.68], [-11.56, 3.39, 7.6], [-9.25, 1.26, 10.8], [-11.57, 8.35, 10.82], [-11.57, 3.52, 10.83], [-0.0, 5.74, 10.96], [-11.57, 3.55, 14.08], [-13.88, 0.91, 14.22], [-13.88, 5.77, 14.22], [-11.57, 8.0, 14.35], [-9.25, 5.75, 17.43], [-11.57, 3.11, 17.56], [-11.57, 7.97, 17.56], [-13.88, 0.48, 17.7], [-11.57, 7.95, 20.78], [-13.88, 5.32, 20.91], [-13.88, 0.46, 20.91], [-11.57, 2.68, 21.05], [-9.25, 0.48, 24.15], [-11.58, 7.57, 24.32], [-11.6, 2.74, 24.25], [-0.01, 4.97, 24.69], [-11.57, 2.47, 27.37], [-13.78, 9.66, 27.38], [-0.07, 4.48, 28.1], [-11.54, 7.03, 28.16], [-10.97, 0.31, 51.92], [-13.22, 1.15, 51.93], [-12.1, 6.8, 50.04], [-9.76, 1.15, 50.04], [-10.95, 0.33, 48.1], [-10.93, 7.62, 48.1], [-12.11, 6.81, 46.17], [-9.78, 1.15, 46.17], [-10.95, 0.33, 44.23], [-10.93, 7.63, 44.23], [-7.48, 0.33, 42.29], [-9.78, 1.15, 42.29], [-10.95, 0.33, 40.36], [-10.93, 7.63, 40.36], [-12.11, 6.81, 38.42], [-9.78, 1.15, 38.42], [-10.95, 0.33, 36.48], [-10.93, 7.63, 36.48], [-12.07, 6.8, 34.5], [-9.77, 1.13, 34.53], [-11.0, 0.31, 32.59], [-10.94, 7.6, 32.48], [-12.32, 6.64, 30.67], [-9.46, 1.31, 31.08], [-10.28, 0.81, 53.2], [-0.01, 0.67, 53.17], [-4.03, 0.31, 51.92], [-6.28, 1.15, 51.93], [-5.16, 6.8, 50.04], [-2.82, 1.15, 50.04], [-4.01, 0.33, 48.1], [-3.99, 7.62, 48.1], [-5.17, 6.81, 46.17], [-2.84, 1.15, 46.17], [-4.01, 0.33, 44.23], [-3.99, 7.63, 44.23], [-0.54, 0.33, 42.29], [-2.84, 1.15, 42.29], [-4.01, 0.33, 40.36], [-3.99, 7.63, 40.36], [-5.17, 6.81, 38.42], [-2.84, 1.15, 38.42], [-4.01, 0.33, 36.48], [-3.99, 7.63, 36.48], [-5.19, 6.82, 34.55], [-2.83, 1.16, 34.55], [-4.03, 0.34, 32.61], [-3.95, 7.64, 32.66], [-4.97, 6.79, 30.7], [-2.52, 1.39, 31.09], [-3.34, 0.81, 53.2], [-6.95, 0.67, 53.17], [-13.28, 3.55, 51.92], [-1.65, 4.39, 51.93], [-0.54, 0.32, 50.04], [-12.08, 4.39, 50.04], [-13.26, 3.57, 48.1], [-13.24, 1.14, 48.1], [-0.54, 0.33, 46.17], [-12.09, 4.39, 46.17], [-13.27, 3.57, 44.23], [-13.25, 1.15, 44.23], [-9.8, 3.57, 42.29], [-12.09, 4.39, 42.29], [-13.27, 3.57, 40.36], [-13.25, 1.15, 40.36], [-0.54, 0.33, 38.42], [-12.09, 4.39, 38.42], [-13.27, 3.57, 36.48], [-13.25, 1.15, 36.48], [-0.54, 0.33, 34.56], [-12.07, 4.38, 34.56], [-13.27, 3.55, 32.67], [-13.29, 1.14, 32.6], [-0.41, 0.48, 30.5], [-12.2, 4.21, 30.65], [-12.6, 4.05, 53.2], [-2.33, 3.91, 53.17], [-6.34, 3.55, 51.92], [-8.59, 4.39, 51.93], [-7.48, 0.32, 50.04], [-5.14, 4.39, 50.04], [-6.32, 3.57, 48.1], [-6.3, 1.14, 48.1], [-7.48, 0.33, 46.17], [-5.15, 4.39, 46.17], [-6.33, 3.57, 44.23], [-6.31, 1.15, 44.23], [-2.86, 3.57, 42.29], [-5.15, 4.39, 42.29], [-6.33, 3.57, 40.36], [-6.31, 1.15, 40.36], [-7.48, 0.33, 38.42], [-5.15, 4.39, 38.42], [-6.33, 3.57, 36.48], [-6.31, 1.15, 36.48], [-7.48, 0.31, 34.55], [-5.16, 4.39, 34.56], [-6.36, 3.54, 32.65], [-6.35, 1.12, 32.58], [-7.32, 0.44, 30.49], [-5.07, 4.39, 30.84], [-5.66, 4.05, 53.2], [-9.27, 3.91, 53.17], [-1.72, 6.79, 51.92], [-3.96, 7.63, 51.93], [-2.85, 3.56, 50.04], [-0.51, 7.63, 50.04], [-1.69, 6.81, 48.1], [-1.68, 4.38, 48.1], [-2.86, 3.57, 46.17], [-0.52, 7.63, 46.17], [-1.7, 6.81, 44.23], [-1.68, 4.39, 44.23], [-12.11, 6.81, 42.29], [-0.52, 7.63, 42.29], [-1.7, 6.81, 40.36], [-1.68, 4.39, 40.36], [-2.86, 3.57, 38.42], [-0.52, 7.63, 38.42], [-1.7, 6.81, 36.48], [-1.68, 4.39, 36.48], [-2.86, 3.58, 34.56], [-0.49, 7.63, 34.55], [-1.7, 6.82, 32.65], [-1.67, 4.4, 32.65], [-2.72, 3.71, 30.6], [-0.65, 7.75, 30.68], [-1.03, 7.29, 53.2], [-4.64, 7.15, 53.17], [-8.65, 6.79, 51.92], [-10.9, 7.63, 51.93], [-9.79, 3.56, 50.04], [-7.45, 7.63, 50.04], [-8.63, 6.81, 48.1], [-8.62, 4.38, 48.1], [-9.8, 3.57, 46.17], [-7.46, 7.63, 46.17], [-8.64, 6.81, 44.23], [-8.62, 4.39, 44.23], [-5.17, 6.81, 42.29], [-7.46, 7.63, 42.29], [-8.64, 6.81, 40.36], [-8.62, 4.39, 40.36], [-9.8, 3.57, 38.42], [-7.46, 7.63, 38.42], [-8.64, 6.81, 36.48], [-8.62, 4.39, 36.48], [-9.78, 3.57, 34.54], [-7.5, 7.61, 34.48], [-8.63, 6.78, 32.44], [-8.64, 4.36, 32.56], [-9.79, 3.6, 30.58], [-7.2, 7.71, 30.66], [-7.97, 7.29, 53.2], [-11.58, 7.15, 53.17]], "relaxed_positions_A": [[-6.93, 8.75, 7.28], [-9.25, 6.1, 7.44], [-9.25, 1.12, 7.68], [-6.94, 3.39, 7.6], [-4.63, 1.26, 10.8], [-6.94, 8.35, 10.82], [-6.94, 3.52, 10.83], [-9.26, 5.74, 10.96], [-6.94, 3.55, 14.08], [-9.25, 0.91, 14.22], [-9.25, 5.77, 14.22], [-6.94, 8.0, 14.35], [-4.63, 5.75, 17.43], [-6.94, 3.11, 17.56], [-6.94, 7.97, 17.56], [-9.25, 0.48, 17.7], [-6.94, 7.95, 20.78], [-9.25, 5.32, 20.91], [-9.25, 0.46, 20.91], [-6.94, 2.68, 21.05], [-4.63, 0.46, 24.14], [-6.95, 7.59, 24.31], [-6.91, 2.69, 24.26], [-9.26, 4.94, 24.44], [-6.88, 2.63, 27.43], [-9.23, -0.02, 27.61], [-9.3, 4.61, 27.6], [-7.08, 6.93, 28.17], [-2.31, 8.75, 7.28], [-4.62, 6.1, 7.44], [-4.62, 1.12, 7.68], [-2.31, 3.39, 7.6], [-0.0, 1.26, 10.8], [-2.31, 8.35, 10.82], [-2.31, 3.52, 10.83], [-4.63, 5.74, 10.96], [-2.31, 3.55, 14.08], [-4.63, 0.91, 14.22], [-4.63, 5.77, 14.22], [-2.31, 8.0, 14.35], [0.0, 5.75, 17.43], [-2.31, 3.11, 17.56], [-2.31, 7.97, 17.56], [-4.63, 0.48, 17.7], [-2.31, 7.95, 20.78], [-4.63, 5.32, 20.91], [-4.63, 0.46, 20.91], [-2.31, 2.68, 21.05], [-0.01, 0.47, 24.06], [-2.3, 7.58, 24.32], [-2.31, 2.75, 24.21], [-4.63, 5.0, 24.56], [-2.39, 2.33, 27.27], [-4.73, 9.68, 28.07], [-4.49, 4.65, 27.79], [-2.11, 7.06, 28.57], [-11.56, 8.75, 7.28], [-13.87, 6.1, 7.44], [-13.87, 1.12, 7.68], [-11.56, 3.39, 7.6], [-9.25, 1.26, 10.8], [-11.57, 8.35, 10.82], [-11.57, 3.52, 10.83], [-0.0, 5.74, 10.96], [-11.57, 3.55, 14.08], [-13.88, 0.91, 14.22], [-13.88, 5.77, 14.22], [-11.57, 8.0, 14.35], [-9.25, 5.75, 17.43], [-11.57, 3.11, 17.56], [-11.57, 7.97, 17.56], [-13.88, 0.48, 17.7], [-11.57, 7.95, 20.78], [-13.88, 5.32, 20.91], [-13.88, 0.46, 20.91], [-11.57, 2.68, 21.05], [-9.25, 0.48, 24.13], [-11.58, 7.55, 24.3], [-11.61, 2.73, 24.25], [-0.02, 4.94, 24.69], [-11.57, 2.42, 27.36], [-13.81, 9.56, 27.36], [-0.09, 4.42, 28.08], [-11.55, 6.94, 28.11], [-10.95, 0.29, 51.86], [-13.2, 1.14, 51.87], [-12.09, 6.79, 49.97], [-9.75, 1.13, 49.97], [-10.93, 0.31, 48.04], [-10.91, 7.61, 48.04], [-12.09, 6.8, 46.1], [-9.76, 1.13, 46.1], [-10.94, 0.32, 44.17], [-10.92, 7.61, 44.17], [-7.47, 0.32, 42.23], [-9.76, 1.13, 42.23], [-10.94, 0.32, 40.3], [-10.92, 7.61, 40.29], [-12.09, 6.8, 38.36], [-9.76, 1.13, 38.36], [-10.94, 0.32, 36.42], [-10.92, 7.61, 36.42], [-12.07, 6.79, 34.46], [-9.76, 1.13, 34.46], [-11.0, 0.29, 32.5], [-10.98, 7.59, 32.44], [-12.33, 6.59, 30.65], [-9.45, 1.35, 31.06], [-10.26, 0.79, 53.14], [0.0, 0.65, 53.11], [-4.01, 0.29, 51.86], [-6.26, 1.14, 51.87], [-5.15, 6.79, 49.97], [-2.81, 1.13, 49.97], [-3.99, 0.31, 48.04], [-3.97, 7.61, 48.04], [-5.15, 6.8, 46.1], [-2.82, 1.13, 46.1], [-4.0, 0.32, 44.17], [-3.98, 7.61, 44.17], [-0.53, 0.32, 42.23], [-2.82, 1.13, 42.23], [-4.0, 0.32, 40.3], [-3.98, 7.61, 40.29], [-5.15, 6.8, 38.36], [-2.82, 1.13, 38.36], [-4.0, 0.32, 36.42], [-3.98, 7.61, 36.42], [-5.2, 6.8, 34.47], [-2.8, 1.16, 34.49], [-4.02, 0.39, 32.51], [-3.84, 7.71, 32.64], [-5.2, 6.57, 31.13], [-2.44, 1.42, 31.08], [-3.33, 0.79, 53.14], [-6.94, 0.65, 53.11], [-13.26, 3.53, 51.86], [-1.63, 4.38, 51.87], [-0.52, 0.31, 49.97], [-12.06, 4.37, 49.97], [-13.24, 3.55, 48.04], [-13.23, 1.13, 48.04], [-0.53, 0.32, 46.1], [-12.07, 4.37, 46.1], [-13.25, 3.56, 44.17], [-13.23, 1.13, 44.17], [-9.78, 3.56, 42.23], [-12.07, 4.37, 42.23], [-13.25, 3.56, 40.3], [-13.23, 1.13, 40.29], [-0.53, 0.32, 38.36], [-12.07, 4.37, 38.36], [-13.25, 3.56, 36.42], [-13.23, 1.13, 36.42], [-0.52, 0.32, 34.49], [-12.05, 4.36, 34.51], [-13.26, 3.56, 32.63], [-13.27, 1.15, 32.55], [-0.39, 0.42, 30.47], [-12.24, 4.17, 30.57], [-12.58, 4.03, 53.14], [-2.31, 3.89, 53.11], [-6.32, 3.53, 51.86], [-8.57, 4.38, 51.87], [-7.46, 0.31, 49.97], [-5.12, 4.37, 49.97], [-6.3, 3.55, 48.04], [-6.29, 1.13, 48.04], [-7.47, 0.32, 46.1], [-5.13, 4.37, 46.1], [-6.31, 3.56, 44.17], [-6.29, 1.13, 44.17], [-2.84, 3.56, 42.23], [-5.13, 4.37, 42.23], [-6.31, 3.56, 40.3], [-6.29, 1.13, 40.29], [-7.47, 0.32, 38.36], [-5.13, 4.37, 38.36], [-6.31, 3.56, 36.42], [-6.29, 1.13, 36.42], [-7.46, 0.31, 34.47], [-5.16, 4.37, 34.48], [-6.35, 3.56, 32.55], [-6.34, 1.14, 32.52], [-7.33, 0.4, 30.45], [-4.98, 4.28, 30.7], [-5.64, 4.03, 53.14], [-9.25, 3.89, 53.11], [-1.7, 6.77, 51.86], [-3.95, 7.62, 51.87], [-2.83, 3.55, 49.97], [-0.49, 7.61, 49.97], [-1.68, 6.79, 48.04], [-1.66, 4.37, 48.04], [-2.84, 3.56, 46.1], [-0.51, 7.61, 46.1], [-1.68, 6.8, 44.17], [-1.66, 4.37, 44.17], [-12.09, 6.8, 42.23], [-0.51, 7.61, 42.23], [-1.68, 6.8, 40.3], [-1.66, 4.37, 40.29], [-2.84, 3.56, 38.36], [-0.51, 7.61, 38.36], [-1.68, 6.8, 36.42], [-1.66, 4.37, 36.42], [-2.86, 3.57, 34.51], [-0.47, 7.62, 34.52], [-1.65, 6.78, 32.63], [-1.64, 4.37, 32.64], [-2.56, 3.74, 30.51], [-0.65, 7.7, 30.67], [-1.01, 7.27, 53.14], [-4.62, 7.13, 53.11], [-8.64, 6.77, 51.86], [-10.89, 7.62, 51.87], [-9.77, 3.55, 49.97], [-7.43, 7.61, 49.97], [-8.62, 6.79, 48.04], [-8.6, 4.37, 48.04], [-9.78, 3.56, 46.1], [-7.45, 7.61, 46.1], [-8.62, 6.8, 44.17], [-8.6, 4.37, 44.17], [-5.15, 6.8, 42.23], [-7.45, 7.61, 42.23], [-8.62, 6.8, 40.3], [-8.6, 4.37, 40.29], [-9.78, 3.56, 38.36], [-7.45, 7.61, 38.36], [-8.62, 6.8, 36.42], [-8.6, 4.37, 36.42], [-9.76, 3.55, 34.48], [-7.5, 7.61, 34.42], [-8.7, 6.74, 32.44], [-8.66, 4.33, 32.48], [-9.84, 3.62, 30.48], [-7.29, 7.67, 30.69], [-7.95, 7.27, 53.14], [-11.56, 7.13, 53.11]], "largest_force_eV_per_A": 0.051}, "notes_on_the_results": {"warnings": ["Alone, the slab of SiGe has states deep in its gap, as a face that isn't fully reconstructed does. Its bare levels, the dipole and the work may therefore be far from a real surface's, and so may the line-up where the crystals hardly bond."]}, "run_times": ["structure search with the learned potential PET-MAD and D3 (240 atoms): 658 s on 16 vCPUs (AMD EPYC).", "r²SCAN+rVV10 potentials and edges of a bulk crystal in our DFT code, 2 runs (2 to 4 atoms): 3 to 7 s each on 16 vCPUs (AMD EPYC, Intel Xeon).", "HSE06 band edges of a bulk crystal in our DFT code (4 atoms): 36 s on 16 vCPUs (AMD EPYC).", "HSE06 band edges of a bulk crystal in our DFT code (2 atoms): 4 s on 16 vCPUs (AMD EPYC).", "r²SCAN+rVV10 relaxation of a slab in our DFT code, 3 runs (84 to 240 atoms): 141 to 1,342 s each on 16 vCPUs (AMD EPYC, Intel Xeon).", "r²SCAN+rVV10 single point of a slab in our DFT code, 3 runs (84 to 240 atoms): 74 to 364 s each on 16 vCPUs (AMD EPYC, Intel Xeon)."]}